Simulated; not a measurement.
{"series": "Thermal ALD from [Cu(Me-amd)]2 and Al(N(CH3)2)3 and then H2", "what_changes": "the film or its face", "about": "These values are gathered from the members' own records, and the series may have further members that aren't given here. A pair of members is compared in the methods that have both. The methods disagree on it if two put it in opposite orders, each by more than any stated margin, and it's otherwise too close to tell if one is within that margin. Signs are counted likewise. A percentage is null where the mean size is within the margin. Agreement between methods doesn't show that they're right.", "quantities": [{"quantity": "the lowest temperature at which the precursor by itself goes on depositing its metal, or a carbide, nitride, oxide or phosphide of it, in K", "methods_and_checks": ["Our own mean-field simulations of thermal ALD on one face of the film, every 25 °C from 50 to 650 °C, with rate constants from plane-wave DFT: rev-vdW-DF2's structures and vibrations, and each functional's single points. Doses are 10 Pa of the precursor for 2 s and 100 Pa of each co-reactant for 10 s. optB88-vdW is close kin to rev-vdW-DF2, and RPBE has no dispersion, which can give a molecule a false barrier to landing. The model has only the film's own surface and buries free carbon only where a quantity says so, so it can miss the decomposition that ends a real window. It assumes that by-products never return, so that an uphill cycle can run, that a dose of Si or B limits itself, and that just one layer of a compound film can react in a cycle, and mixes freely. It also assumes that H and a co-reactant's own species don't crowd the precursor's, though in DFT's layers they do. Many windows rest on that, so a note gives rev-vdW-DF2's value with shared crowding where it differs. Each cycle has its own list of steps, whose choice can change a carbon-bearing precursor's growth hundreds of times, and decide whether there is any. A full layer can jam, since a step's products need their whole size in it, which can give a false lack of growth. Growth can be very sensitive to those sizes: making one residue 7% smaller cut one cycle's a hundredfold, and giving fragments that differ only in H their own sizes, in place of one, moved some onsets by over 200 K, in several functionals alike. Growth counts as the film's where it's near its composition, the precursor doesn't go on depositing with its residues, and no one foreign solid stays favoured, with over one atom a nm² of its foreign elements on the face, through all the doses (in unlimited growth, the precursor's) of the last cycle, or of most of the last ones where they swing. One usually is after some dose, so a real film may be impure. Growth doesn't count as self-limited where a longer dose of the precursor, or of a co-reactant with Al or Zn, was found to raise the deposit steeply, to several layers. All four functionals put every checked deposition from a halide, a carbonyl or RuO4 too far uphill, by about half of its enthalpy's mean size, so a lack of growth, or etching, may be false even where they agree. This model missed our pass mark against published processes (70% of each outcome right, and temperatures within 50 K, better than guessing their median and 75% in order). So did an earlier version, whose cases guided its changes. It ran at its own doses, on flat faces, and is fitted to no case, but wasn't built blind to any. Growth counted, self-limited or not, at any temperature that the paper tried, unless one foreign solid stayed favoured. The figures are rev-vdW-DF2's. Its new cases are too few for a pass. Of 6 processes that grew the metal, it grew it in 3, but all of those are just old cases with one more dose. In 6 that grew an oxide or a nitride, it grew no metal, but nothing else either. For 7 precursors, its temperatures of decomposition were a mean 219 K from the published ones (42% of the absolute temperature; +162 K with its sign), or 120 K (23%; +40 K) if their carbon can become graphite, against 85 K for guessing their median. Many of the published ones are only upper bounds, and one is disputed. On the old cases, which are no test of the changes, it grew the metal in 19 of the 24 that did (RPBE in 4, and rev-vdW-DF2 in 2 if every adsorbate crowds every other), and wrongly in 3 of the 11 that didn't. It was off by 78 K (16%; +58 K) in 18 lowest reported temperatures of growth, against 47 K for guessing, and by 267 K (50%; +255 K) in 8 of decomposition, or 126 K (24%; +37 K) with graphite, against 86 K. Temperatures outside 50 to 650 °C count as those ends, and without graphite 9 of the 15 precursors didn't decompose below 650 °C. Most of the processes that grew the metal burn the ligands of Ru, Rh or Ir, and none confirms the model's growth from a chloride, or of a silicide or an aluminide. The model also missed our pass mark on published processes for Co, Cu, Ni, Pt, W and four nitrides, with no silicide or aluminide among them. They were listed beforehand, but the model was then changed after runs on closely related cycles, and a few weren't calculated. In rev-vdW-DF2 it grew the metal in 13 of 15 that did (7 if every adsorbate crowds every other, and 4 in RPBE), though two of those were only a Cu precursor's own decomposition. The count stayed at 13 until more of nitrogen's steps were added, which made it 14, but that came after these results had been seen, so the gain is no test. It grew the metal in just 2 of 12 more that had been set aside as poorer tests. It grew a conducting nitride in 2 of 10 that did, and only from 450 °C. Of 28 that gave an oxide, another nitride or nothing, it wrongly grew the conductor in 11 (4 with that crowding), and nothing in 14. With O₂ or O₃ as the only co-reactant, all 12 processes of Co, Cu, Ni and W really gave oxides, but it gave the metal in 7. It was off by a mean 122 K (23% of the absolute temperature; +89 K with its sign) in 11 lowest reported temperatures of growth, most of all on the nitrides, against 79 K for guessing their median. In 11 temperatures of decomposition, many only bounds and none on Cu or Ni, it was off by 264 K (51%; +264 K), or 135 K (26%; +84 K) with graphite, against 66 K. Those figures count as 650 °C the 2 that didn't grow below that, and the 7 that didn't decompose (1 with graphite)."], "members": [{"member": "η₂-CuAl(001)", "note": "Any metal from the precursor by itself grows at this compound face's rates, though it would soon cover the face, so such growth may be false. As the precursor lands, a ligand already lets go of much of its hold on the metal, so its binding includes that, and its first barriers aren't those of the whole molecule. Whether a search finds such a form is partly chance, and can make similar precursors' binding differ by over 2 eV. The precursor's carbon has no sink in the model's main runs, so any that stays shuts the face, and limits the growth by assumption. A lack of deposition by the precursor alone, or a window's upper end, is therefore no sign that it's stable. In the other limit, if its carbon can also become graphite with no barrier, which may be too easy, the precursor alone first goes on depositing at 225 °C in rev-vdW-DF2. Only bare C atoms and chains become graphite, so any other fragments can jam the face, and delay that by over 100 K.", "rev-vdW-DF2": 498.0, "r²SCAN+rVV10": 548.0, "optB88-vdW": 498.0, "RPBE": 523.0}, {"member": "θ-CuAl₂(001)", "note": "No temperature can be given in RPBE. With shared crowding, none. Any metal from the precursor by itself grows at this compound face's rates, though it would soon cover the face, so such growth may be false. At 225 to 275 °C in rev-vdW-DF2; 300 °C in r²SCAN+rVV10; 225 to 250 °C in optB88-vdW; 275 to 300 °C in RPBE the deposit rises in step with the precursor's dose, though the precursor alone deposits almost nothing. That run has only the shared steps, and may crowd the precursor's own O, N or Si differently, so either result may be false. As the precursor lands, a ligand already lets go of much of its hold on the metal, so its binding includes that, and its first barriers aren't those of the whole molecule. Whether a search finds such a form is partly chance, and can make similar precursors' binding differ by over 2 eV. The precursor's carbon has no sink in the model's main runs, so any that stays shuts the face, and limits the growth by assumption. A lack of deposition by the precursor alone, or a window's upper end, is therefore no sign that it's stable. In the other limit, if its carbon can also become graphite with no barrier, which may be too easy, the precursor alone first goes on depositing at 625 °C in rev-vdW-DF2. Only bare C atoms and chains become graphite, so any other fragments can jam the face, and delay that by over 100 K. Near or below the simulated amounts of Cu*, CH* and N*, DFT's layers rebuild the face or react, so their saturation is unsure, and a real face may go on reacting.", "rev-vdW-DF2": 848.0, "r²SCAN+rVV10": 923.0, "optB88-vdW": 873.0}, {"member": "θ-CuAl₂(101)", "note": "With shared crowding, 523 K. Any metal from the precursor by itself grows at this compound face's rates, though it would soon cover the face, so such growth may be false. As the precursor lands, a ligand already lets go of much of its hold on the metal, so its binding includes that, and its first barriers aren't those of the whole molecule. Whether a search finds such a form is partly chance, and can make similar precursors' binding differ by over 2 eV. The precursor's carbon has no sink in the model's main runs, so any that stays shuts the face, and limits the growth by assumption. A lack of deposition by the precursor alone, or a window's upper end, is therefore no sign that it's stable. In the other limit, if its carbon can also become graphite with no barrier, which may be too easy, the precursor alone first goes on depositing at 400 °C in rev-vdW-DF2. Only bare C atoms and chains become graphite, so any other fragments can jam the face, and delay that by over 100 K. Near or below the simulated amounts of Cu*, Me-amd*, C* and N*, DFT's layers rebuild the face or react, so their saturation is unsure, and a real face may go on reacting.", "rev-vdW-DF2": 673.0, "r²SCAN+rVV10": 723.0, "optB88-vdW": 423.0, "RPBE": 523.0}], "agreement": {"margin": 25.0, "all methods but RPBE": {"on_each_member's_sign": {"agree": 3, "disagree": 0}, "on_each_pair's_order": {"agree": 2, "disagree": 1}}, "all methods": {"on_each_member's_sign": {"agree": 3, "disagree": 0}, "on_each_pair's_order": {"agree": 2, "disagree": 1}}, "r²SCAN+rVV10 against rev-vdW-DF2": {"on_each_member's_sign": {"agree": 3, "disagree": 0}, "on_each_pair's_order": {"agree": 3, "disagree": 0}, "mean_difference": 58.3, "mean_absolute_difference_as_percent_of_the_mean_size": 8.7, "mean_absolute_difference_in_changes_between_members_as_percent_of_their_mean_size": 7.1}, "optB88-vdW against rev-vdW-DF2": {"on_each_member's_sign": {"agree": 3, "disagree": 0}, "on_each_pair's_order": {"agree": 2, "disagree": 1}, "mean_difference": -75.0, "mean_absolute_difference_as_percent_of_the_mean_size": 13.6, "mean_absolute_difference_in_changes_between_members_as_percent_of_their_mean_size": 78.6}, "RPBE against rev-vdW-DF2": {"on_each_member's_sign": {"agree": 2, "disagree": 0}, "on_each_pair's_order": {"agree": 0, "disagree": 0, "too_close_to_tell": 1}, "mean_difference": -62.5, "mean_absolute_difference_as_percent_of_the_mean_size": 14.9, "mean_absolute_difference_in_changes_between_members_as_percent_of_their_mean_size": 100.0}}}, {"quantity": "the lowest temperature at which one dose of the precursor by itself leaves a C atom a nm² in broken ligands, in K", "methods_and_checks": ["Our own mean-field simulations of thermal ALD on one face of the film, every 25 °C from 50 to 650 °C, with rate constants from plane-wave DFT: rev-vdW-DF2's structures and vibrations, and each functional's single points. Doses are 10 Pa of the precursor for 2 s and 100 Pa of each co-reactant for 10 s. optB88-vdW is close kin to rev-vdW-DF2, and RPBE has no dispersion, which can give a molecule a false barrier to landing. The model has only the film's own surface and buries free carbon only where a quantity says so, so it can miss the decomposition that ends a real window. It assumes that by-products never return, so that an uphill cycle can run, that a dose of Si or B limits itself, and that just one layer of a compound film can react in a cycle, and mixes freely. It also assumes that H and a co-reactant's own species don't crowd the precursor's, though in DFT's layers they do. Many windows rest on that, so a note gives rev-vdW-DF2's value with shared crowding where it differs. Each cycle has its own list of steps, whose choice can change a carbon-bearing precursor's growth hundreds of times, and decide whether there is any. A full layer can jam, since a step's products need their whole size in it, which can give a false lack of growth. Growth can be very sensitive to those sizes: making one residue 7% smaller cut one cycle's a hundredfold, and giving fragments that differ only in H their own sizes, in place of one, moved some onsets by over 200 K, in several functionals alike. Growth counts as the film's where it's near its composition, the precursor doesn't go on depositing with its residues, and no one foreign solid stays favoured, with over one atom a nm² of its foreign elements on the face, through all the doses (in unlimited growth, the precursor's) of the last cycle, or of most of the last ones where they swing. One usually is after some dose, so a real film may be impure. Growth doesn't count as self-limited where a longer dose of the precursor, or of a co-reactant with Al or Zn, was found to raise the deposit steeply, to several layers. All four functionals put every checked deposition from a halide, a carbonyl or RuO4 too far uphill, by about half of its enthalpy's mean size, so a lack of growth, or etching, may be false even where they agree. This model missed our pass mark against published processes (70% of each outcome right, and temperatures within 50 K, better than guessing their median and 75% in order). So did an earlier version, whose cases guided its changes. It ran at its own doses, on flat faces, and is fitted to no case, but wasn't built blind to any. Growth counted, self-limited or not, at any temperature that the paper tried, unless one foreign solid stayed favoured. The figures are rev-vdW-DF2's. Its new cases are too few for a pass. Of 6 processes that grew the metal, it grew it in 3, but all of those are just old cases with one more dose. In 6 that grew an oxide or a nitride, it grew no metal, but nothing else either. For 7 precursors, its temperatures of decomposition were a mean 219 K from the published ones (42% of the absolute temperature; +162 K with its sign), or 120 K (23%; +40 K) if their carbon can become graphite, against 85 K for guessing their median. Many of the published ones are only upper bounds, and one is disputed. On the old cases, which are no test of the changes, it grew the metal in 19 of the 24 that did (RPBE in 4, and rev-vdW-DF2 in 2 if every adsorbate crowds every other), and wrongly in 3 of the 11 that didn't. It was off by 78 K (16%; +58 K) in 18 lowest reported temperatures of growth, against 47 K for guessing, and by 267 K (50%; +255 K) in 8 of decomposition, or 126 K (24%; +37 K) with graphite, against 86 K. Temperatures outside 50 to 650 °C count as those ends, and without graphite 9 of the 15 precursors didn't decompose below 650 °C. Most of the processes that grew the metal burn the ligands of Ru, Rh or Ir, and none confirms the model's growth from a chloride, or of a silicide or an aluminide. The model also missed our pass mark on published processes for Co, Cu, Ni, Pt, W and four nitrides, with no silicide or aluminide among them. They were listed beforehand, but the model was then changed after runs on closely related cycles, and a few weren't calculated. In rev-vdW-DF2 it grew the metal in 13 of 15 that did (7 if every adsorbate crowds every other, and 4 in RPBE), though two of those were only a Cu precursor's own decomposition. The count stayed at 13 until more of nitrogen's steps were added, which made it 14, but that came after these results had been seen, so the gain is no test. It grew the metal in just 2 of 12 more that had been set aside as poorer tests. It grew a conducting nitride in 2 of 10 that did, and only from 450 °C. Of 28 that gave an oxide, another nitride or nothing, it wrongly grew the conductor in 11 (4 with that crowding), and nothing in 14. With O₂ or O₃ as the only co-reactant, all 12 processes of Co, Cu, Ni and W really gave oxides, but it gave the metal in 7. It was off by a mean 122 K (23% of the absolute temperature; +89 K with its sign) in 11 lowest reported temperatures of growth, most of all on the nitrides, against 79 K for guessing their median. In 11 temperatures of decomposition, many only bounds and none on Cu or Ni, it was off by 264 K (51%; +264 K), or 135 K (26%; +84 K) with graphite, against 66 K. Those figures count as 650 °C the 2 that didn't grow below that, and the 7 that didn't decompose (1 with graphite)."], "members": [{"member": "η₂-CuAl(001)", "note": "None up to 923 K in RPBE. With shared crowding, 498 K. Any metal from the precursor by itself grows at this compound face's rates, though it would soon cover the face, so such growth may be false. As the precursor lands, a ligand already lets go of much of its hold on the metal, so its binding includes that, and its first barriers aren't those of the whole molecule. Whether a search finds such a form is partly chance, and can make similar precursors' binding differ by over 2 eV. The precursor's carbon has no sink in the model's main runs, so any that stays shuts the face, and limits the growth by assumption. A lack of deposition by the precursor alone, or a window's upper end, is therefore no sign that it's stable. In the other limit, if its carbon can also become graphite with no barrier, which may be too easy, the precursor alone first goes on depositing at 225 °C in rev-vdW-DF2. Only bare C atoms and chains become graphite, so any other fragments can jam the face, and delay that by over 100 K.", "rev-vdW-DF2": 523.0, "r²SCAN+rVV10": 573.0, "optB88-vdW": 498.0}, {"member": "θ-CuAl₂(001)", "note": "Perhaps lower in rev-vdW-DF2, r²SCAN+rVV10, optB88-vdW and RPBE. Any metal from the precursor by itself grows at this compound face's rates, though it would soon cover the face, so such growth may be false. At 225 to 275 °C in rev-vdW-DF2; 300 °C in r²SCAN+rVV10; 225 to 250 °C in optB88-vdW; 275 to 300 °C in RPBE the deposit rises in step with the precursor's dose, though the precursor alone deposits almost nothing. That run has only the shared steps, and may crowd the precursor's own O, N or Si differently, so either result may be false. As the precursor lands, a ligand already lets go of much of its hold on the metal, so its binding includes that, and its first barriers aren't those of the whole molecule. Whether a search finds such a form is partly chance, and can make similar precursors' binding differ by over 2 eV. The precursor's carbon has no sink in the model's main runs, so any that stays shuts the face, and limits the growth by assumption. A lack of deposition by the precursor alone, or a window's upper end, is therefore no sign that it's stable. In the other limit, if its carbon can also become graphite with no barrier, which may be too easy, the precursor alone first goes on depositing at 625 °C in rev-vdW-DF2. Only bare C atoms and chains become graphite, so any other fragments can jam the face, and delay that by over 100 K. Near or below the simulated amounts of Cu*, CH* and N*, DFT's layers rebuild the face or react, so their saturation is unsure, and a real face may go on reacting.", "rev-vdW-DF2": 323.0, "r²SCAN+rVV10": 323.0, "optB88-vdW": 323.0, "RPBE": 323.0}, {"member": "θ-CuAl₂(101)", "note": "Any metal from the precursor by itself grows at this compound face's rates, though it would soon cover the face, so such growth may be false. As the precursor lands, a ligand already lets go of much of its hold on the metal, so its binding includes that, and its first barriers aren't those of the whole molecule. Whether a search finds such a form is partly chance, and can make similar precursors' binding differ by over 2 eV. The precursor's carbon has no sink in the model's main runs, so any that stays shuts the face, and limits the growth by assumption. A lack of deposition by the precursor alone, or a window's upper end, is therefore no sign that it's stable. In the other limit, if its carbon can also become graphite with no barrier, which may be too easy, the precursor alone first goes on depositing at 400 °C in rev-vdW-DF2. Only bare C atoms and chains become graphite, so any other fragments can jam the face, and delay that by over 100 K. Near or below the simulated amounts of Cu*, Me-amd*, C* and N*, DFT's layers rebuild the face or react, so their saturation is unsure, and a real face may go on reacting.", "rev-vdW-DF2": 398.0, "r²SCAN+rVV10": 373.0, "optB88-vdW": 398.0, "RPBE": 448.0}], "agreement": {"margin": 25.0, "all methods but RPBE": {"on_each_member's_sign": {"agree": 3, "disagree": 0}, "on_each_pair's_order": {"agree": 3, "disagree": 0}}, "all methods": {"on_each_member's_sign": {"agree": 3, "disagree": 0}, "on_each_pair's_order": {"agree": 3, "disagree": 0}}, "r²SCAN+rVV10 against rev-vdW-DF2": {"on_each_member's_sign": {"agree": 3, "disagree": 0}, "on_each_pair's_order": {"agree": 3, "disagree": 0}, "mean_difference": 8.33, "mean_absolute_difference_as_percent_of_the_mean_size": 6.0, "mean_absolute_difference_in_changes_between_members_as_percent_of_their_mean_size": 37.5}, "optB88-vdW against rev-vdW-DF2": {"on_each_member's_sign": {"agree": 3, "disagree": 0}, "on_each_pair's_order": {"agree": 3, "disagree": 0}, "mean_difference": -8.33, "mean_absolute_difference_as_percent_of_the_mean_size": 2.0, "mean_absolute_difference_in_changes_between_members_as_percent_of_their_mean_size": 12.5}, "RPBE against rev-vdW-DF2": {"on_each_member's_sign": {"agree": 2, "disagree": 0}, "on_each_pair's_order": {"agree": 1, "disagree": 0}, "mean_difference": 25.0, "mean_absolute_difference_as_percent_of_the_mean_size": 6.9, "mean_absolute_difference_in_changes_between_members_as_percent_of_their_mean_size": 66.7}}}, {"quantity": "the lowest temperature at which the precursor by itself goes on depositing if its carbon can also become graphite with no barrier, in K", "methods_and_checks": ["Our own mean-field simulations of thermal ALD on one face of the film, every 25 °C from 50 to 650 °C, with rate constants from plane-wave DFT: rev-vdW-DF2's structures and vibrations, and each functional's single points. Doses are 10 Pa of the precursor for 2 s and 100 Pa of each co-reactant for 10 s. optB88-vdW is close kin to rev-vdW-DF2, and RPBE has no dispersion, which can give a molecule a false barrier to landing. The model has only the film's own surface and buries free carbon only where a quantity says so, so it can miss the decomposition that ends a real window. It assumes that by-products never return, so that an uphill cycle can run, that a dose of Si or B limits itself, and that just one layer of a compound film can react in a cycle, and mixes freely. It also assumes that H and a co-reactant's own species don't crowd the precursor's, though in DFT's layers they do. Many windows rest on that, so a note gives rev-vdW-DF2's value with shared crowding where it differs. Each cycle has its own list of steps, whose choice can change a carbon-bearing precursor's growth hundreds of times, and decide whether there is any. A full layer can jam, since a step's products need their whole size in it, which can give a false lack of growth. Growth can be very sensitive to those sizes: making one residue 7% smaller cut one cycle's a hundredfold, and giving fragments that differ only in H their own sizes, in place of one, moved some onsets by over 200 K, in several functionals alike. Growth counts as the film's where it's near its composition, the precursor doesn't go on depositing with its residues, and no one foreign solid stays favoured, with over one atom a nm² of its foreign elements on the face, through all the doses (in unlimited growth, the precursor's) of the last cycle, or of most of the last ones where they swing. One usually is after some dose, so a real film may be impure. Growth doesn't count as self-limited where a longer dose of the precursor, or of a co-reactant with Al or Zn, was found to raise the deposit steeply, to several layers. All four functionals put every checked deposition from a halide, a carbonyl or RuO4 too far uphill, by about half of its enthalpy's mean size, so a lack of growth, or etching, may be false even where they agree. This model missed our pass mark against published processes (70% of each outcome right, and temperatures within 50 K, better than guessing their median and 75% in order). So did an earlier version, whose cases guided its changes. It ran at its own doses, on flat faces, and is fitted to no case, but wasn't built blind to any. Growth counted, self-limited or not, at any temperature that the paper tried, unless one foreign solid stayed favoured. The figures are rev-vdW-DF2's. Its new cases are too few for a pass. Of 6 processes that grew the metal, it grew it in 3, but all of those are just old cases with one more dose. In 6 that grew an oxide or a nitride, it grew no metal, but nothing else either. For 7 precursors, its temperatures of decomposition were a mean 219 K from the published ones (42% of the absolute temperature; +162 K with its sign), or 120 K (23%; +40 K) if their carbon can become graphite, against 85 K for guessing their median. Many of the published ones are only upper bounds, and one is disputed. On the old cases, which are no test of the changes, it grew the metal in 19 of the 24 that did (RPBE in 4, and rev-vdW-DF2 in 2 if every adsorbate crowds every other), and wrongly in 3 of the 11 that didn't. It was off by 78 K (16%; +58 K) in 18 lowest reported temperatures of growth, against 47 K for guessing, and by 267 K (50%; +255 K) in 8 of decomposition, or 126 K (24%; +37 K) with graphite, against 86 K. Temperatures outside 50 to 650 °C count as those ends, and without graphite 9 of the 15 precursors didn't decompose below 650 °C. Most of the processes that grew the metal burn the ligands of Ru, Rh or Ir, and none confirms the model's growth from a chloride, or of a silicide or an aluminide. The model also missed our pass mark on published processes for Co, Cu, Ni, Pt, W and four nitrides, with no silicide or aluminide among them. They were listed beforehand, but the model was then changed after runs on closely related cycles, and a few weren't calculated. In rev-vdW-DF2 it grew the metal in 13 of 15 that did (7 if every adsorbate crowds every other, and 4 in RPBE), though two of those were only a Cu precursor's own decomposition. The count stayed at 13 until more of nitrogen's steps were added, which made it 14, but that came after these results had been seen, so the gain is no test. It grew the metal in just 2 of 12 more that had been set aside as poorer tests. It grew a conducting nitride in 2 of 10 that did, and only from 450 °C. Of 28 that gave an oxide, another nitride or nothing, it wrongly grew the conductor in 11 (4 with that crowding), and nothing in 14. With O₂ or O₃ as the only co-reactant, all 12 processes of Co, Cu, Ni and W really gave oxides, but it gave the metal in 7. It was off by a mean 122 K (23% of the absolute temperature; +89 K with its sign) in 11 lowest reported temperatures of growth, most of all on the nitrides, against 79 K for guessing their median. In 11 temperatures of decomposition, many only bounds and none on Cu or Ni, it was off by 264 K (51%; +264 K), or 135 K (26%; +84 K) with graphite, against 66 K. Those figures count as 650 °C the 2 that didn't grow below that, and the 7 that didn't decompose (1 with graphite)."], "members": [{"member": "η₂-CuAl(001)", "note": "Any metal from the precursor by itself grows at this compound face's rates, though it would soon cover the face, so such growth may be false. As the precursor lands, a ligand already lets go of much of its hold on the metal, so its binding includes that, and its first barriers aren't those of the whole molecule. Whether a search finds such a form is partly chance, and can make similar precursors' binding differ by over 2 eV. The precursor's carbon has no sink in the model's main runs, so any that stays shuts the face, and limits the growth by assumption. A lack of deposition by the precursor alone, or a window's upper end, is therefore no sign that it's stable. In the other limit, if its carbon can also become graphite with no barrier, which may be too easy, the precursor alone first goes on depositing at 225 °C in rev-vdW-DF2. Only bare C atoms and chains become graphite, so any other fragments can jam the face, and delay that by over 100 K.", "rev-vdW-DF2": 498.0, "r²SCAN+rVV10": 548.0, "optB88-vdW": 498.0, "RPBE": 523.0}, {"member": "θ-CuAl₂(001)", "note": "No temperature can be given in r²SCAN+rVV10, optB88-vdW and RPBE. With shared crowding, none. Any metal from the precursor by itself grows at this compound face's rates, though it would soon cover the face, so such growth may be false. At 225 to 275 °C in rev-vdW-DF2; 300 °C in r²SCAN+rVV10; 225 to 250 °C in optB88-vdW; 275 to 300 °C in RPBE the deposit rises in step with the precursor's dose, though the precursor alone deposits almost nothing. That run has only the shared steps, and may crowd the precursor's own O, N or Si differently, so either result may be false. As the precursor lands, a ligand already lets go of much of its hold on the metal, so its binding includes that, and its first barriers aren't those of the whole molecule. Whether a search finds such a form is partly chance, and can make similar precursors' binding differ by over 2 eV. The precursor's carbon has no sink in the model's main runs, so any that stays shuts the face, and limits the growth by assumption. A lack of deposition by the precursor alone, or a window's upper end, is therefore no sign that it's stable. In the other limit, if its carbon can also become graphite with no barrier, which may be too easy, the precursor alone first goes on depositing at 625 °C in rev-vdW-DF2. Only bare C atoms and chains become graphite, so any other fragments can jam the face, and delay that by over 100 K. Near or below the simulated amounts of Cu*, CH* and N*, DFT's layers rebuild the face or react, so their saturation is unsure, and a real face may go on reacting.", "rev-vdW-DF2": 898.0}, {"member": "θ-CuAl₂(101)", "note": "With shared crowding, 523 K. Any metal from the precursor by itself grows at this compound face's rates, though it would soon cover the face, so such growth may be false. As the precursor lands, a ligand already lets go of much of its hold on the metal, so its binding includes that, and its first barriers aren't those of the whole molecule. Whether a search finds such a form is partly chance, and can make similar precursors' binding differ by over 2 eV. The precursor's carbon has no sink in the model's main runs, so any that stays shuts the face, and limits the growth by assumption. A lack of deposition by the precursor alone, or a window's upper end, is therefore no sign that it's stable. In the other limit, if its carbon can also become graphite with no barrier, which may be too easy, the precursor alone first goes on depositing at 400 °C in rev-vdW-DF2. Only bare C atoms and chains become graphite, so any other fragments can jam the face, and delay that by over 100 K. Near or below the simulated amounts of Cu*, Me-amd*, C* and N*, DFT's layers rebuild the face or react, so their saturation is unsure, and a real face may go on reacting.", "rev-vdW-DF2": 673.0, "r²SCAN+rVV10": 723.0, "optB88-vdW": 423.0, "RPBE": 523.0}], "agreement": {"margin": 25.0, "all methods but RPBE": {"on_each_member's_sign": {"agree": 2, "disagree": 0}, "on_each_pair's_order": {"agree": 0, "disagree": 1}}, "all methods": {"on_each_member's_sign": {"agree": 2, "disagree": 0}, "on_each_pair's_order": {"agree": 0, "disagree": 1}}, "r²SCAN+rVV10 against rev-vdW-DF2": {"on_each_member's_sign": {"agree": 2, "disagree": 0}, "on_each_pair's_order": {"agree": 1, "disagree": 0}, "mean_difference": 50.0, "mean_absolute_difference_as_percent_of_the_mean_size": 8.5, "mean_absolute_difference_in_changes_between_members_as_percent_of_their_mean_size": 0.0}, "optB88-vdW against rev-vdW-DF2": {"on_each_member's_sign": {"agree": 2, "disagree": 0}, "on_each_pair's_order": {"agree": 0, "disagree": 1}, "mean_difference": -125.0, "mean_absolute_difference_as_percent_of_the_mean_size": 21.3, "mean_absolute_difference_in_changes_between_members_as_percent_of_their_mean_size": 142.9}, "RPBE against rev-vdW-DF2": {"on_each_member's_sign": {"agree": 2, "disagree": 0}, "on_each_pair's_order": {"agree": 0, "disagree": 0, "too_close_to_tell": 1}, "mean_difference": -62.5, "mean_absolute_difference_as_percent_of_the_mean_size": 14.9, "mean_absolute_difference_in_changes_between_members_as_percent_of_their_mean_size": 100.0}}}, {"quantity": "the width of the film's window of self-limited growth up to 400 °C, in K (25 for each temperature in it)", "methods_and_checks": ["Our own mean-field simulations of thermal ALD on one face of the film, every 25 °C from 50 to 650 °C, with rate constants from plane-wave DFT: rev-vdW-DF2's structures and vibrations, and each functional's single points. Doses are 10 Pa of the precursor for 2 s and 100 Pa of each co-reactant for 10 s. optB88-vdW is close kin to rev-vdW-DF2, and RPBE has no dispersion, which can give a molecule a false barrier to landing. The model has only the film's own surface and buries free carbon only where a quantity says so, so it can miss the decomposition that ends a real window. It assumes that by-products never return, so that an uphill cycle can run, that a dose of Si or B limits itself, and that just one layer of a compound film can react in a cycle, and mixes freely. It also assumes that H and a co-reactant's own species don't crowd the precursor's, though in DFT's layers they do. Many windows rest on that, so a note gives rev-vdW-DF2's value with shared crowding where it differs. Each cycle has its own list of steps, whose choice can change a carbon-bearing precursor's growth hundreds of times, and decide whether there is any. A full layer can jam, since a step's products need their whole size in it, which can give a false lack of growth. Growth can be very sensitive to those sizes: making one residue 7% smaller cut one cycle's a hundredfold, and giving fragments that differ only in H their own sizes, in place of one, moved some onsets by over 200 K, in several functionals alike. Growth counts as the film's where it's near its composition, the precursor doesn't go on depositing with its residues, and no one foreign solid stays favoured, with over one atom a nm² of its foreign elements on the face, through all the doses (in unlimited growth, the precursor's) of the last cycle, or of most of the last ones where they swing. One usually is after some dose, so a real film may be impure. Growth doesn't count as self-limited where a longer dose of the precursor, or of a co-reactant with Al or Zn, was found to raise the deposit steeply, to several layers. All four functionals put every checked deposition from a halide, a carbonyl or RuO4 too far uphill, by about half of its enthalpy's mean size, so a lack of growth, or etching, may be false even where they agree. This model missed our pass mark against published processes (70% of each outcome right, and temperatures within 50 K, better than guessing their median and 75% in order). So did an earlier version, whose cases guided its changes. It ran at its own doses, on flat faces, and is fitted to no case, but wasn't built blind to any. Growth counted, self-limited or not, at any temperature that the paper tried, unless one foreign solid stayed favoured. The figures are rev-vdW-DF2's. Its new cases are too few for a pass. Of 6 processes that grew the metal, it grew it in 3, but all of those are just old cases with one more dose. In 6 that grew an oxide or a nitride, it grew no metal, but nothing else either. For 7 precursors, its temperatures of decomposition were a mean 219 K from the published ones (42% of the absolute temperature; +162 K with its sign), or 120 K (23%; +40 K) if their carbon can become graphite, against 85 K for guessing their median. Many of the published ones are only upper bounds, and one is disputed. On the old cases, which are no test of the changes, it grew the metal in 19 of the 24 that did (RPBE in 4, and rev-vdW-DF2 in 2 if every adsorbate crowds every other), and wrongly in 3 of the 11 that didn't. It was off by 78 K (16%; +58 K) in 18 lowest reported temperatures of growth, against 47 K for guessing, and by 267 K (50%; +255 K) in 8 of decomposition, or 126 K (24%; +37 K) with graphite, against 86 K. Temperatures outside 50 to 650 °C count as those ends, and without graphite 9 of the 15 precursors didn't decompose below 650 °C. Most of the processes that grew the metal burn the ligands of Ru, Rh or Ir, and none confirms the model's growth from a chloride, or of a silicide or an aluminide. The model also missed our pass mark on published processes for Co, Cu, Ni, Pt, W and four nitrides, with no silicide or aluminide among them. They were listed beforehand, but the model was then changed after runs on closely related cycles, and a few weren't calculated. In rev-vdW-DF2 it grew the metal in 13 of 15 that did (7 if every adsorbate crowds every other, and 4 in RPBE), though two of those were only a Cu precursor's own decomposition. The count stayed at 13 until more of nitrogen's steps were added, which made it 14, but that came after these results had been seen, so the gain is no test. It grew the metal in just 2 of 12 more that had been set aside as poorer tests. It grew a conducting nitride in 2 of 10 that did, and only from 450 °C. Of 28 that gave an oxide, another nitride or nothing, it wrongly grew the conductor in 11 (4 with that crowding), and nothing in 14. With O₂ or O₃ as the only co-reactant, all 12 processes of Co, Cu, Ni and W really gave oxides, but it gave the metal in 7. It was off by a mean 122 K (23% of the absolute temperature; +89 K with its sign) in 11 lowest reported temperatures of growth, most of all on the nitrides, against 79 K for guessing their median. In 11 temperatures of decomposition, many only bounds and none on Cu or Ni, it was off by 264 K (51%; +264 K), or 135 K (26%; +84 K) with graphite, against 66 K. Those figures count as 650 °C the 2 that didn't grow below that, and the 7 that didn't decompose (1 with graphite)."], "members": [{"member": "η₂-CuAl(001)", "note": "Any metal from the precursor by itself grows at this compound face's rates, though it would soon cover the face, so such growth may be false. As the precursor lands, a ligand already lets go of much of its hold on the metal, so its binding includes that, and its first barriers aren't those of the whole molecule. Whether a search finds such a form is partly chance, and can make similar precursors' binding differ by over 2 eV. The precursor's carbon has no sink in the model's main runs, so any that stays shuts the face, and limits the growth by assumption. A lack of deposition by the precursor alone, or a window's upper end, is therefore no sign that it's stable. In the other limit, if its carbon can also become graphite with no barrier, which may be too easy, the precursor alone first goes on depositing at 225 °C in rev-vdW-DF2. Only bare C atoms and chains become graphite, so any other fragments can jam the face, and delay that by over 100 K. In rev-vdW-DF2 at 150 and 275 to 400 °C a dose converts or removes nearly all of the main solid in the one layer within reach, so with a deeper reach it might go on.", "rev-vdW-DF2": 0.0, "r²SCAN+rVV10": 0.0, "optB88-vdW": 0.0, "RPBE": 0.0}, {"member": "θ-CuAl₂(001)", "note": "Any metal from the precursor by itself grows at this compound face's rates, though it would soon cover the face, so such growth may be false. At 225 to 275 °C in rev-vdW-DF2; 300 °C in r²SCAN+rVV10; 225 to 250 °C in optB88-vdW; 275 to 300 °C in RPBE the deposit rises in step with the precursor's dose, though the precursor alone deposits almost nothing. That run has only the shared steps, and may crowd the precursor's own O, N or Si differently, so either result may be false. As the precursor lands, a ligand already lets go of much of its hold on the metal, so its binding includes that, and its first barriers aren't those of the whole molecule. Whether a search finds such a form is partly chance, and can make similar precursors' binding differ by over 2 eV. The precursor's carbon has no sink in the model's main runs, so any that stays shuts the face, and limits the growth by assumption. A lack of deposition by the precursor alone, or a window's upper end, is therefore no sign that it's stable. In the other limit, if its carbon can also become graphite with no barrier, which may be too easy, the precursor alone first goes on depositing at 625 °C in rev-vdW-DF2. Only bare C atoms and chains become graphite, so any other fragments can jam the face, and delay that by over 100 K. At 275 °C in r²SCAN+rVV10, where no growth is given, Cu starts to deposit within 200 more cycles, though perhaps not as the pure film. A functional was run so long at one temperature at most, so growth may start late at others too. At 150 to 200 °C in RPBE the cycles don't settle, but swing, and their mean is given. Such swings need the model's uniform layer, and may not be real. Near or below the simulated amounts of Cu*, CH* and N*, DFT's layers rebuild the face or react, so their saturation is unsure, and a real face may go on reacting.", "rev-vdW-DF2": 0.0, "r²SCAN+rVV10": 0.0, "optB88-vdW": 0.0, "RPBE": 0.0}, {"member": "θ-CuAl₂(101)", "note": "Any metal from the precursor by itself grows at this compound face's rates, though it would soon cover the face, so such growth may be false. As the precursor lands, a ligand already lets go of much of its hold on the metal, so its binding includes that, and its first barriers aren't those of the whole molecule. Whether a search finds such a form is partly chance, and can make similar precursors' binding differ by over 2 eV. The precursor's carbon has no sink in the model's main runs, so any that stays shuts the face, and limits the growth by assumption. A lack of deposition by the precursor alone, or a window's upper end, is therefore no sign that it's stable. In the other limit, if its carbon can also become graphite with no barrier, which may be too easy, the precursor alone first goes on depositing at 400 °C in rev-vdW-DF2. Only bare C atoms and chains become graphite, so any other fragments can jam the face, and delay that by over 100 K. Growth counts as self-limited at 300 to 400 °C in RPBE, though it's unlimited at a lower temperature. Only thresholds tell the two apart, so it may still rise in step with the dose. In rev-vdW-DF2 at 375 to 400 °C a dose converts or removes nearly all of the main solid in the one layer within reach, so with a deeper reach it might go on. Near or below the simulated amounts of Cu*, Me-amd*, C* and N*, DFT's layers rebuild the face or react, so their saturation is unsure, and a real face may go on reacting.", "rev-vdW-DF2": 0.0, "r²SCAN+rVV10": 0.0, "optB88-vdW": 0.0, "RPBE": 0.0}], "agreement": {"margin": 25.0, "all methods but RPBE": {"on_each_member's_sign": {"agree": 0, "disagree": 0, "too_close_to_tell": 3}, "on_each_pair's_order": {"agree": 0, "disagree": 0, "too_close_to_tell": 3}}, "all methods": {"on_each_member's_sign": {"agree": 0, "disagree": 0, "too_close_to_tell": 3}, "on_each_pair's_order": {"agree": 0, "disagree": 0, "too_close_to_tell": 3}}, "r²SCAN+rVV10 against rev-vdW-DF2": {"on_each_member's_sign": {"agree": 0, "disagree": 0, "too_close_to_tell": 3}, "on_each_pair's_order": {"agree": 0, "disagree": 0, "too_close_to_tell": 3}, "mean_difference": 0.0, "mean_absolute_difference_as_percent_of_the_mean_size": null, "mean_absolute_difference_in_changes_between_members_as_percent_of_their_mean_size": null}, "optB88-vdW against rev-vdW-DF2": {"on_each_member's_sign": {"agree": 0, "disagree": 0, "too_close_to_tell": 3}, "on_each_pair's_order": {"agree": 0, "disagree": 0, "too_close_to_tell": 3}, "mean_difference": 0.0, "mean_absolute_difference_as_percent_of_the_mean_size": null, "mean_absolute_difference_in_changes_between_members_as_percent_of_their_mean_size": null}, "RPBE against rev-vdW-DF2": {"on_each_member's_sign": {"agree": 0, "disagree": 0, "too_close_to_tell": 3}, "on_each_pair's_order": {"agree": 0, "disagree": 0, "too_close_to_tell": 3}, "mean_difference": 0.0, "mean_absolute_difference_as_percent_of_the_mean_size": null, "mean_absolute_difference_in_changes_between_members_as_percent_of_their_mean_size": null}}}]}